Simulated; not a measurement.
{"formula": "Ag11Sb3", "space_group": "Amm2", "property": "orbital make-up of the electronic states", "method": {"name": "r²SCAN, with Löwdin's projections of the states", "program": "our DFT code", "known_error": "In our tests on 61 crystals, our DFT code and VASP agreed within 0.05 eV on a centre and 1 point on a share nine times in ten, but another choice of orbitals often changes a share by 10 to 60% of itself, and typically moves a centre by 0.1 eV, or by 0.3 for an early metal's d and 0.7 for a metal's p."}, "notes": ["Our DFT code projects the states on free atoms' orbitals, made orthogonal by Löwdin's method, and our own script averages over energy, so counts and shares are approximate.", "A shell's centre is the mean energy of the middle 80% of its filled states, over all its element's atoms, and its marks are the means around their 10% and 90% points. Its count includes its share of the bonds, so a formally empty shell has one too.", "Energies are from the Fermi level, and states are counted down to −12 eV, or −17 for Sb 5s and Sb 5p. A shell may have gaps between its marks, so its centre is a mean and needn't be a level. Weight in a distant band can pull a mark far out, and the centre too.", "Densities of states are of both spins, and are converged to about 5%, except beside narrow peaks and in dips. Those at the Fermi level are averaged over about 0.1 eV, so beside a steep edge they take in its tail.", "These states are calculated without spin–orbit coupling, which would split Sb 5p."], "caution": "Some of these results are doubtful; see the notes after them.", "structure": {"cell": {"a": 4.823, "b": 21.146, "c": 5.237}, "sites": [["Ag", "2a", 0, 0, 0], ["Ag", "4d", 0, 0.0719, 0.4821], ["Ag", "4d", 0, 0.2147, 0.4819], ["Ag", "4e", 0.5, 0.0729, 0.1693], ["Ag", "4e", 0.5, 0.1477, 0.6464], ["Ag", "4e", 0.5, 0.2157, 0.1535], ["Sb", "2b", 0.5, 0, 0.6514], ["Sb", "4d", 0, 0.1433, 0.9897]], "relaxed_in": "r²SCAN", "starting_structure": "a guess, made by putting other elements into another crystal's structure, and relaxing or resizing it with learned potentials"}, "values": {"filled_shells": {"Ag 4d": {"electrons_per_atom": 9.9, "centre_eV": -5.01, "lower_mark_eV": -6.2, "upper_mark_eV": -3.8}, "Sb 5s": {"electrons_per_atom": 1.8, "centre_eV": -9.59, "lower_mark_eV": -11.0, "upper_mark_eV": -2.8}, "Sb 5p": {"electrons_per_atom": 3.9, "centre_eV": -3.56, "lower_mark_eV": -6.6, "upper_mark_eV": -0.7}}, "states_at_the_fermi_level_per_eV_per_atom": 0.18, "mean_states_per_eV_per_atom_in_ranges_from_the_fermi_level": {"−1.5 to 0 eV": 0.29, "−0.3 to 0 eV": 0.23, "0 to 0.3 eV": 0.23, "0 to 1.5 eV": 0.26}, "shares_at_the_fermi_level_percent": {"Sb 5p": 40, "Ag 4d": 13, "Sb 5s": 3, "the rest": 43}, "states_at_the_fermi_level_per_eV_per_atom_of_its_element": {"Ag 4d": 0.029, "Sb 5s": 0.027, "Sb 5p": 0.33}}, "ground_state": {"method": "r²SCAN", "program": "our DFT code", "energy_above_hull_meV_per_atom": 39, "magnetic_order": "none"}, "notes_on_the_results": {"notes": ["Within 1.5 eV of the Fermi level the density of states, per eV and atom and averaged over about 0.1 eV, is highest (0.35) at −1.10 eV. Within 1.5 eV of the Fermi level it is lowest (0.17) at +0.05 eV.", "The rest of the states lies in shells that aren't named, such as most elements' outer s, or in no orbital, as between the atoms. At the Fermi level it is so large that the named shells are a poor description. Most metals' empty p shells aren't projected on, so their neighbours' counts and shares take in part of that weight."]}, "run_times": {"this_property": ["Our DFT code, r²SCAN single point with density of states (14 atoms, 392 k-points, 2,366-point k-mesh for the density of states): 3.1 min on 16 vCPUs (Intel Xeon)."]}}